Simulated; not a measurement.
{"title": "Ordered monolayers of R–Si(OH)₃ (R = phenyl) on hydroxylated wurtzite ZnO(0001), with 5.6 bridging OH per nm²", "method": "Plane-wave PAW DFT in VASP 6.6.1, at 0 K with no vibrations. rev-vdW-DF2 relaxed the structures, and r²SCAN+rVV10, optB88-vdW and BEEF-vdW are single points on those. The three vdW-DFs use VASP's recommended PAW datasets at 500 eV, and r²SCAN+rVV10 harder ones at 600 eV. The single points have real-space projectors, a dipole correction and on a metal a finer mesh of k-points than the relaxations. Smearing is Gaussian, of 0.15 eV on a metal and otherwise 0.03, and energies are extrapolated to none. At each density, rigid molecules with extended chains were packed from random starts, the learned potential PET-MAD-S with D3 relaxed and varied the best of those, and DFT relaxed the lowest few. The free molecule is the lowest of up to four conformers, with its chain extended.", "known_errors": "This kind of calculation missed our marks against measured monolayers, each of which was compared at its measured density, or else at the one with the lowest energy per molecule. For 33 layers the change of work function was off by 0.5 to 0.6 eV (69 to 87%, by the functional), mostly too negative, which is about as poor as guessing one value. Only 8 of those were measured from a clean face, and there rev-vdW-DF2 was off by 0.4 eV (56%). The tilts of 22 were off by 23° (109%), mostly too large. The thicknesses of 13 were off by 18%, and the densities of 18 by 19%, both mostly too small. The energies are unchecked. A second, harder search of 55 random layers found a packing over 0.1 eV lower for 3 of them, by up to 0.3 eV (16%). It moved their changes of work function, which depend strongly on the packing, by about 0.14 eV (12%) on average, and by up to 1.6 eV. Finer k-points moved 16 layers' energies by at most 0.02 eV (0.3% on average). The layer is a perfect crystal with at most three molecules in its cell, on a flat face. So small a cell can space the heads unevenly, which overstates a layer's crowding. A real layer has disordered chains, domains and pinholes, and may rebuild the face, as thiolates do on Cu, Ag and Au by binding adatoms. The search started from the stated form of the head, with acidic protons free to move, so another form may be lower. No barrier to forming the layer, or to its falling apart, was calculated. The energies leave out the entropy that a gas loses on binding, and any solvent, so they don't by themselves say which density forms. Its silanols aren't condensed with each other, as a real silane layer's partly are.", "face": {"name": "hydroxylated wurtzite ZnO(0001), with 5.6 bridging OH per nm²", "made": "The slab was cut from the bulk crystal, with 4 bilayers, of which the lowest 2 are held. It has one OH for every two top Zn, at places that were sought with the learned potential PET-MAD and ranked in r²SCAN+rVV10. Its back has H on half of the O, which fills its bands. It keeps the lattice constants of r²SCAN+rVV10, and was relaxed again in each layer's own cell.", "caveat": "The slab is undoped, so the field of the crystal's spontaneous polarisation isn't screened by carriers."}, "molecule": {"formula": "C₆H₈O₃Si", "smiles": "O[Si](O)(O)c1ccccc1", "R": "phenyl"}, "equation": "O–H* + R–Si(OH)₃ → O–Si(OH)₂R* + H₂O", "notation": "* marks what is on the face, and a negative energy is downhill from the clean face and the gas. A tilt is from the face's normal, and the thickness runs from the clean face's highest atom to each molecule's highest, both other than H, and is averaged over the cell's molecules. The change of work function is that of the vacuum level over the face, against that under the slab. It leaves out band bending.", "layers": [{"molecules_per_nm²": 3.7, "area_per_molecule_Å²": 27.0, "molecules_in_the_cell": 2, "k_points": "2×3", "energy_of_the_equation_per_molecule_eV": {"rev-vdW-DF2": -1.84, "r²SCAN+rVV10": -1.95, "optB88-vdW": -2.04, "BEEF-vdW": -1.44}, "energy_per_area_in_rev-vdW-DF2_eV_per_nm²": -6.8, "change_of_work_function_eV": {"rev-vdW-DF2": 1.31, "r²SCAN+rVV10": 1.46, "optB88-vdW": 1.32, "BEEF-vdW": 1.38}, "tilt_of_each_tail_degrees": [13, 21], "thickness_Å": 5.8, "each_molecule's_bonds_to_the_face_Å": ["Si–O 1.63, O–Zn 1.97, O–Zn 2.06", "Si–O 1.61, O–Zn 2.12"], "packings_relaxed_with_the_potential": 80, "DFT's_other_packings_above_it_eV_per_molecule": [0.14, 0.15], "doubts": ["Some of these results are doubtful; see the notes after them."], "notes_on_the_results": {"doubts": ["Protons moved as it relaxed. In each cell the molecules have given 1 to the face, where by the equation they give none. The values are of the relaxed structure.", "Protons have made water of 1 of the face's own O in each cell, which stays in the layer.", "One of the face's O has moved by 2.3 Å under the layer, and the values include that change of the face."]}}], "structure_of_one_layer": {"molecules_per_nm²": 3.7, "cell_Å": [[-5.587, 6.451, 0.0], [-5.587, -3.226, 0.0], [0.0, 0.0, 36.0]], "atoms_Å": ["O -4.73 1.58 1.96 held", "H -4.72 1.58 1.00 held", "O -7.50 -0.03 2.00 held", "Zn -3.69 3.19 2.63 held", "Zn -6.70 -1.64 2.59 held", "O -3.84 3.18 4.56 held", "O -6.57 -1.64 4.59 held", "Zn -4.72 1.56 5.27 held", "Zn -7.54 -0.03 5.17 held", "O -4.73 1.58 7.25", "O -7.56 -0.06 7.17", "Zn -3.80 3.20 7.91", "Zn -6.59 -1.65 7.89", "O -3.83 3.22 9.91", "O -6.54 -1.65 9.88", "Zn -4.81 1.60 10.52", "Zn -7.55 -0.09 10.51", "O -5.31 2.12 12.39", "H -6.31 2.26 12.56", "O -4.73 4.80 1.96 held", "H -4.72 4.80 1.00 held", "O -7.50 3.20 2.00 held", "Zn -9.28 3.19 2.63 held", "Zn -6.70 1.58 2.59 held", "O -9.42 3.18 4.56 held", "O -6.57 1.59 4.59 held", "Zn -4.72 4.79 5.27 held", "Zn -7.54 3.20 5.17 held", "O -4.75 4.80 7.23", "O -7.54 3.19 7.17", "Zn -9.40 3.20 7.87", "Zn -6.63 1.56 7.82", "O -9.45 3.20 9.82", "O -6.65 1.50 9.80", "Zn -4.75 4.82 10.58", "Zn -7.58 3.14 10.46", "O -7.82 2.60 12.32", "O -4.73 -1.65 1.96 held", "H -4.72 -1.65 1.00 held", "O -1.92 -0.03 2.00 held", "Zn -3.69 -0.04 2.63 held", "Zn -6.70 4.81 2.59 held", "O -3.84 -0.05 4.56 held", "O -6.57 4.81 4.59 held", "Zn -4.72 -1.66 5.27 held", "Zn -1.95 -0.03 5.17 held", "O -4.72 -1.61 7.23", "O -1.95 -0.03 7.20", "Zn -3.78 -0.02 7.96", "Zn -6.62 4.80 7.89", "O -3.78 0.03 9.96", "O -6.62 4.76 9.89", "Zn -4.70 -1.64 10.65", "Zn -1.90 -0.05 10.59", "O -1.38 0.16 12.47", "Si -9.16 3.21 13.03", "O -10.39 2.11 12.57", "O -9.63 4.68 12.50", "C -8.88 3.13 14.88", "C -7.59 3.45 15.36", "C -7.30 3.36 16.73", "C -8.28 2.95 17.63", "C -9.56 2.64 17.16", "C -9.85 2.73 15.80", "H -11.32 2.57 12.66", "H -9.44 6.03 13.20", "H -6.81 3.75 14.66", "H -6.29 3.60 17.08", "H -8.05 2.87 18.69", "H -10.34 2.33 17.86", "H -10.86 2.47 15.45", "Si -2.21 1.15 13.43", "O -3.73 0.53 13.60", "O -2.25 2.64 12.56", "C -1.59 1.55 15.13", "C -0.70 2.61 15.38", "C -0.29 2.91 16.68", "C -0.76 2.15 17.75", "C -1.65 1.09 17.52", "C -2.06 0.80 16.22", "H -4.86 1.51 13.04", "H -2.61 3.44 13.01", "H -0.31 3.21 14.56", "H 0.40 3.74 16.85", "H -0.44 2.39 18.77", "H -2.02 0.49 18.36", "H -2.76 -0.03 16.05"]}, "run_times": ["rev-vdW-DF2 relaxation of a molecule in VASP, with the learned potential PET-MAD-S choosing the steps, 2 runs (18 atoms): 277 to 341 s each on 32 vCPUs (AMD EPYC).", "single points of a molecule in VASP, in rev-vdW-DF2, optB88-vdW, BEEF-vdW (18 atoms): 422 s on 32 vCPUs (AMD EPYC).", "single points of a molecule in VASP, in r²SCAN+rVV10 (18 atoms): 349 s on 32 vCPUs (Intel Xeon).", "rev-vdW-DF2 relaxation of a molecule in VASP, with the learned potential PET-MAD-S choosing the steps (3 atoms): 206 s on 8 vCPUs (AMD EPYC).", "single points of a molecule in VASP, in rev-vdW-DF2, optB88-vdW, BEEF-vdW (3 atoms): 410 s on 8 vCPUs (AMD EPYC).", "single points of a molecule in VASP, in r²SCAN+rVV10 (3 atoms): 295 s on 8 vCPUs (AMD EPYC).", "search over packings with the learned potential PET-MAD-S and D3 (87 atoms): 509 s on 32 vCPUs (Intel Xeon).", "rev-vdW-DF2 relaxation in VASP, with the learned potential PET-MAD-S choosing the steps, 6 runs (57 to 87 atoms): 287 to 887 s each on 32 vCPUs (AMD EPYC).", "single points in VASP, in rev-vdW-DF2, optB88-vdW, BEEF-vdW, 2 runs (57 to 87 atoms): 726 to 754 s each on 32 vCPUs (AMD EPYC).", "single points in VASP, in r²SCAN+rVV10, 2 runs (57 to 87 atoms): 782 to 1,074 s each on 32 vCPUs (AMD EPYC).", "single points in VASP, in rev-vdW-DF2, with spin (87 atoms): 457 s on 32 vCPUs (AMD EPYC)."]}